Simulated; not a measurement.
{"film": "amorphous In–Sn oxide (In:Sn = 9:1)", "defect": "one H in an oxygen vacancy", "series": "Single H atoms in oxygen vacancies in amorphous In–Sn oxide (In:Sn = 9:1), from site to site", "method": "Plane-wave PAW DFT in our DFT code, at the one k-point (¼, ¼, ¼) and at the film's own fixed lattice. r²SCAN found the structures, with the middle of a smooth cutoff at 330 eV in the searches and then at 540 eV. HSE06, DD-PBE0 and HISS are single points at those structures, at 510 eV. DD-PBE0 has 1/ε∞ = 0.242 of exact exchange, by the film's calculated ε∞, and HISS is a double range-separated hybrid. An even number of electrons was relaxed without spin, and then tested for a lower magnetic state in r²SCAN, but in the hybrids only at saddles with a narrow gap. \"HSE06, relaxed\" is no single point, but has each structure converged again in HSE06. At each charge DFT relaxed starting structures about the site, and for a full shell that stayed there a learned potential proposed more. The lowest form at the site was taken, which needn't be the lowest in the cell. Where hops were searched, it then settled, step by step, into any lower minimum that it reaches with its electrons kept, either over less than 0.2 eV or, if that minimum is no hop away, by a way no higher than its lowest hop. Values are for the settled form unless they say otherwise. Only forms with the H on metal were searched, and a hydroxyl beside trapped electrons may lie lower, as one did by 1.1 eV in r²SCAN in a cell of amorphous SnO₂. Further electrons count as the defect's if a metal within 4.2 Å of the H has a good share of them, so their trap may be a new bond beside it. Some starts at −1 moved metals, an O or the H by 1 to 3 Å to make room for one, and how fast such a form arises is unknown. The learned potential followed up only the first round of those starts, and only where that gave a new or lower form. A hop moves an O or H by over 1.5 Å to another site, or changes what an H is bonded to. It keeps any trapped electrons at every minimum and saddle on its way, and in r²SCAN has a barrier back of at least 0.15 eV. Its barrier is r²SCAN's highest saddle over the start, with no zero-point energy or correction for images. Where it has several, those within 0.1 eV of that one were tested too, and some lower ones, as where its prefactor is large. Its rate adds the waiting time over any of them that lengthens the wait by a quarter or more in some method. An untested one may still be the slowest. A rate is along that one way, and counts no time in any minimum but the start. A hop's end may fall further. A single hop may be undone, so these aren't the activation energies of diffusion. Climbing-image nudged elastic bands (NEBs) ran towards the likeliest neighbouring minima. A saddle was sought at each hump, and any that converged was relaxed down both sides, until saddles, or NEBs with no hump, joined the two ends, or a few rounds had run. The lowest hops found are given, with each sort of end in turn. Rates are from harmonic transition-state theory with quantum modes and no thermal expansion, times Skodje and Truhlar's tunnelling factor for a parabolic barrier. A prefactor is one saddle's rate divided by exp(−barrier/kT), so it includes the zero-point energy, which the barrier leaves out. Every method's rate has r²SCAN's prefactor, in which any other mode within 15 cm⁻¹ of zero counts as 15. The modes are the whole cell's, at the lower cutoff. Structures and charges are r²SCAN's. A metal counts as bonded to O and to H within 2.65 and 2.45 Å for In and 2.6 and 2.35 Å for Sn. A bond to O is broken or made if it passes that by 0.15 Å on both sides. Coordinates are in Å from the O, the vacant site, the H or the middle of two H.", "film's_making": "The film is modelled by 6 cubic and periodic cells of 153 atoms, with no surface and no hydrogen of their own. They're fully oxidised (In at +3, Sn at +4), so no cation dopes them, and they have no carriers. A learned potential cooled each from a melt, at 30 K/ps from 1,900 to 700 K, at no pressure. Its cations began mixed at random, and cells so small can't show whether they would separate. 6 more of this film's cells were dropped for beginning to crystallise. r²SCAN relaxed the cells to zero pressure, though a cube keeps a shear stress, mostly of 1 to 2 GPa, and aged them: it put a vacancy (neutral, and +2) or a proton at each O, or a hydride beside each metal atom, relaxed, undid that and relaxed again, and kept forms that were over 0.04 eV lower with no O–O or metal–metal bond. A wider search can still find lower ones. A sputtered or ALD film isn't made so, and its structure may differ.", "known_errors": "A random sample of defects was repeated, across some tens of amorphous oxides of In or Sn with various other cations. At the same structures, 55 r²SCAN barriers differed in VASP by 0.04 eV (root mean square; 5% of their mean). Against the RPA at the same structures, 227 barriers differed by 14% of their mean in r²SCAN, 8% in HSE06, 7% in DD-PBE0 and 18% in HISS (root mean squares). On average r²SCAN's were 7% lower, and HISS's 7% higher. The following tests are of the same methods in amorphous In–Ga–Zn oxides, and not in this film. At 34 sites r²SCAN's search was repeated with twice the effort and another seed. Of their 50 lowest barriers, 37 stayed within 0.05 eV. The rest moved by a median of 24%, and three several-fold, mostly as the defect began in another form. At the full cutoff and with opposite finite differences, 12 hops' r²SCAN prefactors moved by 0.08 of a decade (root mean square; 20%), but the harmonic approximation itself wasn't tested. Converged again in cells eight times as large, in r²SCAN at the lower cutoff, 61 barriers moved by 0.10 eV (root mean square; 12% of their mean), and most where the defect rearranges the film widely. Nine more had saddles whose filled level lay over r²SCAN's conduction edge or within 0.3 eV of it, and at least four of those ionised. Even with their electrons kept at the defect, the nine fell by 25% on average (17% in HSE06 at those structures), and two by over 75%.", "lab_check": "Nothing that this method gives for defects in this film has been checked against measurements. Against six measured amorphous oxides with Sn or Mg, HSE06's gaps were on average 31% too narrow, and HISS's and DD-PBE0's 12 and 15% off (root mean squares). What follows is of the same method in oxides of In, Ga and Zn alone. We found no measured barrier or rate that is known to be this defect's, so these values are unchecked. Models of films' anneals and transistors' drift that were built on like calculations have missed their tests against measurements.", "cell": {"atoms": "In54 Sn6 O93", "side_Å": 12.55, "film's_density_g/cm³": 6.94}, "site": "cell 5, site 128 (InSn2), an O that was chosen at random, apart from its cell's others", "charges": [{"charge": "+1", "start": {"vacant_O_site_in_the_perfect_film": {"its_metals_(and_how_many_O_each_has)": "Sn at 2.05 Å (6 O), Sn at 2.10 Å (6 O), In at 2.26 Å (6 O)", "Bader_charge_e": -1.29, "electron's_potential_energy_over_the_mean_at_O_eV": -0.24}, "hydrogen_is": "H on metal", "hydrogen": [{"nearest_O_Å": 2.487, "its_metals": "Sn at 1.78 Å (5 O), In at 2.32 Å (5 O)", "Bader_charge_e": -0.43}]}, "search": "36 relaxations at neighbouring places, 14 NEBs and 20 saddles", "ionising": "It can give electrons to the conduction band, as it becomes a hydroxyl. In r²SCAN the lowest such way found has its top 0.92 eV over the start. That is only an upper bound, and has no rate, since the band lies well over its true edge at this k-point. That way is lower than any hop that was found at this charge, so in r²SCAN it would probably ionise first.", "hops": [{"hop": "from H on metal to a hydroxyl", "saddles_on_the_way": 1, "H_moves_Å": [1.77], "film's_change": {"furthest_move": "Sn by 0.67 Å", "move_over_0.5_Å": "1 Sn", "bonds_broken": "1 In–O and 1 Sn–O", "bonds_made": "2 In–O"}, "saddle": {"its_unstable_mode_moves_most": "H", "hydrogen": [{"nearest_O_Å": 1.464, "its_metals": "Sn at 1.96 Å (4 O)", "Bader_charge_e": 0.03}], "atoms_within_3.5_Å_of_the_moving_H_xyz": "H 0.00 0.00 0.00; O -0.90 0.18 -1.14; Sn 1.73 -0.25 0.89; O 2.31 -0.99 -1.03; In 0.97 -0.37 -2.55; Sn -0.67 2.13 1.78; O -0.76 0.43 2.76; In -0.86 -1.77 2.21; O 0.10 -2.92 0.69; In -1.87 2.08 -1.12; Sn -2.14 -1.46 -1.56; O 2.62 1.59 0.11; O -0.20 3.12 0.03; O -2.46 -1.69 0.92; O -2.49 1.73 0.86; O -0.45 -1.98 -2.53; O 1.20 1.74 -2.58; O 2.03 0.64 2.70", "imaginary_wavenumber_cm⁻¹": 1129}, "end": {"hydrogen_is": "a hydroxyl", "hydrogen": [{"nearest_O_Å": 0.983, "next_O_Å": 2.77, "between_those_O_Å": 2.92, "nearest_O's_metals": "Sn at 2.16 Å (6 O), In at 2.18 Å (5 O), In at 2.56 Å (7 O)", "Bader_charge_e": 0.53}], "trapped_electrons": {"of_the_highest_filled_level": "Sn with 4 O has 22% (and gains 0.98 e)"}}, "end_over_the_start_eV": {"r²SCAN": 0.19, "HSE06": 0.16, "DD-PBE0": 0.16, "HISS": 0.43, "HSE06, relaxed": 0.16}, "barrier_eV": {"r²SCAN": 0.96, "HSE06": 1.03, "DD-PBE0": 1.02, "HISS": 1.3, "HSE06, relaxed": 1.03}, "barrier's_range_across_methods": {"eV": 0.34, "percent_of_their_mean": 32}, "zero-point_change_eV": -0.09, "rates": {"100 °C": {"prefactor_THz": 210.0, "log10_of_the_rate_per_second": {"r²SCAN": 1.3, "HSE06": 0.5, "DD-PBE0": 0.5, "HISS": -3.3, "HSE06, relaxed": 0.4}, "range_in_decades": 4.6, "H's_rate_over_D's": 3.2}, "250 °C": {"prefactor_THz": 77.0, "log10_of_the_rate_per_second": {"r²SCAN": 4.6, "HSE06": 4.0, "DD-PBE0": 4.0, "HISS": 1.3, "HSE06, relaxed": 4.0}, "range_in_decades": 3.3, "H's_rate_over_D's": 2.1}, "400 °C": {"prefactor_THz": 52.0, "log10_of_the_rate_per_second": {"r²SCAN": 6.5, "HSE06": 6.0, "DD-PBE0": 6.1, "HISS": 3.9, "HSE06, relaxed": 6.0}, "range_in_decades": 2.6, "H's_rate_over_D's": 1.7}}}, {"hop": "H moves among the metals", "saddles_on_the_way": 1, "H_moves_Å": [3.97], "film's_change": {"furthest_move": "O by 1.60 Å", "move_over_0.5_Å": "3 O", "bonds_broken": "2 In–O", "bonds_made": "1 In–O and 2 Sn–O"}, "saddle": {"its_unstable_mode_moves_most": "H", "hydrogen": [{"nearest_O_Å": 2.029, "its_metals": "In at 1.76 Å (5 O), In at 1.97 Å (4 O)", "Bader_charge_e": -0.37}], "atoms_within_3.5_Å_of_the_moving_H_xyz": "H 0.00 0.00 0.00; In -1.76 0.12 -0.03; In 0.84 -1.56 -0.86; O 2.03 0.12 -0.01; O -0.20 0.50 2.03; O -1.00 -1.01 -1.74; Sn 1.26 1.85 -0.75; O -0.82 2.25 -0.32; In 1.63 -0.55 2.12; O 1.35 -2.38 1.02; O 1.19 1.11 -2.72; O -2.61 -0.88 1.69; O 1.54 2.78 1.00; In 0.06 2.48 2.44", "imaginary_wavenumber_cm⁻¹": 322}, "end": {"hydrogen_is": "H on metal", "hydrogen": [{"nearest_O_Å": 2.439, "its_metals": "In at 2.00 Å (5 O), In at 2.16 Å (5 O), In at 2.20 Å (5 O)", "Bader_charge_e": -0.5}]}, "end_over_the_start_eV": {"r²SCAN": 0.93, "HSE06": 0.92, "DD-PBE0": 0.92, "HISS": 1.01, "HSE06, relaxed": 0.93}, "barrier_eV": {"r²SCAN": 2.1, "HSE06": 2.1, "DD-PBE0": 2.11, "HISS": 2.34, "HSE06, relaxed": 2.1}, "barrier's_range_across_methods": {"eV": 0.24, "percent_of_their_mean": 11}, "zero-point_change_eV": -0.02, "rates": {"100 °C": {"prefactor_THz": 23.0, "log10_of_the_rate_per_second": {"r²SCAN": -15.0, "HSE06": -15.0, "DD-PBE0": -15.1, "HISS": -18.2, "HSE06, relaxed": -15.1}, "range_in_decades": 3.2, "H's_rate_over_D's": 1.1}, "250 °C": {"prefactor_THz": 24.0, "log10_of_the_rate_per_second": {"r²SCAN": -6.9, "HSE06": -6.9, "DD-PBE0": -6.9, "HISS": -9.1, "HSE06, relaxed": -6.9}, "range_in_decades": 2.3, "H's_rate_over_D's": 1.2}, "400 °C": {"prefactor_THz": 25.0, "log10_of_the_rate_per_second": {"r²SCAN": -2.3, "HSE06": -2.3, "DD-PBE0": -2.4, "HISS": -4.1, "HSE06, relaxed": -2.4}, "range_in_decades": 1.8, "H's_rate_over_D's": 1.2}}}]}], "note_on_the_runs": "A run of rough relaxations has up to four, with the time of all and the steps of the longest.", "run_times": ["rough r²SCAN relaxations of a search, in our DFT code, 9 runs (153 atoms): 387 to 912 s each on 4 vCPUs (AMD EPYC).", "rough r²SCAN bands, with their saddles and descents, in our DFT code, 14 runs (153 atoms): 583 to 4,036 s each on 4 vCPUs (AMD EPYC, Intel Xeon).", "r²SCAN saddle search and single point, in our DFT code, 3 runs (153 atoms): 227 to 263 s each on 8 vCPUs (AMD EPYC, Intel Xeon).", "single points in HSE06, DD-PBE0, HISS, with the search for lower states, in our DFT code, 4 runs (153 atoms): 502 to 901 s each on 16 vCPUs (AMD EPYC, Intel Xeon).", "HSE06 saddle search and single point, in our DFT code, 2 runs (153 atoms): 818 to 910 s each on 16 vCPUs (AMD EPYC).", "r²SCAN relaxation and single point, in our DFT code, 2 runs (153 atoms): 147 to 150 s each on 8 vCPUs (AMD EPYC).", "HSE06 relaxation and single point, in our DFT code, 2 runs (153 atoms): 311 to 535 s each on 16 vCPUs (AMD EPYC).", "the whole cell's rough r²SCAN force constants, by finite differences, in our DFT code, 3 runs (153 atoms): 3,943 to 8,875 s each on 16 vCPUs (Intel Xeon)."]}